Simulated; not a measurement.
{"formula": "Fr3RbTe2O8", "space_group": "P-3m1", "property": "Bader charges", "method": {"name": "r²SCAN, with Bader's analysis of the density", "program": "our DFT code", "known_error": "In our tests on over 100 crystals, our DFT code's and VASP's mean charges of an element differed by 0.01 e in the median, and by about 0.3 e at most, in perchlorates, where our DFT code's match a calculation with all the electrons."}, "notes": ["A Bader charge is not an oxidation state: in a salt it's usually smaller, and in an alloy it also counts how the atoms share the space.", "Our own script averages the atoms' charges, and gives any maximum of the density on a bond between two like atoms of a non-metal or metalloid to those atoms.", "The values leave out spin–orbit coupling.", "The remaining notes are on the crystal's structure and ground state.", "Nearly all the compounds of Fr from which the hull is built are copies of like elements' compounds, so a missing competing phase is likelier than usual.", "The gap in r²SCAN is typically 20 to 30% too narrow, by our tests."], "structure": {"cell": {"a": 6.724, "c": 8.618}, "sites": [["Fr", "1a", 0, 0, 0], ["Fr", "2d", "1/3", "2/3", 0.3338], ["Rb", "1b", 0, 0, 0.5], ["Te", "2d", "1/3", "2/3", 0.7861], ["O", "2d", "1/3", "2/3", -0.0036], ["O", "6i", 0.1873, 0.8127, 0.7084]], "relaxed_in": "r²SCAN", "starting_structure": "a guess, made by putting other elements into another crystal's structure, with its cell estimated from like compounds, by learned potentials and a fit to DFT's volumes"}, "values": {"mean_charges_e": {"Fr": 0.9, "Rb": 0.9, "Te": 3.1, "O": -1.23}, "mean_basin_volumes_Å3": {"Fr": 41.3, "Rb": 25.2, "Te": 13.2, "O": 20.2}}, "ground_state": {"method": "r²SCAN", "program": "our DFT code", "energy_above_hull_meV_per_atom": 0, "magnetic_order": "none"}, "run_times": {"this_property": ["Our DFT code, r²SCAN single point with Bader charges (14 atoms, 144 k-points): 42 s on 4 vCPUs (Intel Xeon)."]}}